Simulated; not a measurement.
{"series": "Pairs of vanadium on a site of Si with a defect on a site of C in 4H-SiC, at the charge 0", "what_changes": "the partner", "about": "These values are gathered from the members' own records, and the series may have further members that aren't given here. A pair of members is compared in the methods that have both. The methods disagree on it if two put it in opposite orders, each by more than any stated margin, and it's otherwise too close to tell if one is within that margin. Signs are counted likewise. A percentage is null where the mean size is within the margin. Agreement between methods doesn't show that they're right.", "quantities": [{"quantity": "the relaxation volume, in Å³", "methods_and_checks": ["Plane-wave PAW DFT, from supercells' stresses, with each method on its own lattice. Against measurements, and as a share of their mean size, HSE06 missed the volumes of 12 dopants in Si, Ge, GaAs and diamond by 20% on average, the pressure shifts of 16 levels in Si, Ge, GaAs and InP by 19%, and the traceless dipoles of 6 defects in Si and diamond by 26%, with every clear sign right. Most of those levels' shifts are largely the band's own. No other host was checked, and so no oxide or nitride."], "members": [{"member": "B on a site of C", "HSE06": 5.9, "DD-r²SCAN": 6.1, "r²SCAN": 6.2}, {"member": "F on a site of C", "HSE06": 9.2, "DD-r²SCAN": 9.3, "r²SCAN": 9.3}, {"member": "P on a site of C", "HSE06": 15.0, "DD-r²SCAN": 15.3, "r²SCAN": 15.1}, {"member": "S on a site of C", "HSE06": 14.3, "DD-r²SCAN": 14.6, "r²SCAN": 14.1}, {"member": "Si on a site of C", "HSE06": 16.5, "DD-r²SCAN": 16.8, "r²SCAN": 16.8}, {"member": "a vacancy of C", "HSE06": -0.8, "DD-r²SCAN": -0.5, "r²SCAN": -1.0, "HSEsol": -1.4}], "agreement": {"margin": 0.7, "all methods": {"on_each_member's_sign": {"agree": 5, "disagree": 0, "too_close_to_tell": 1}, "on_each_pair's_order": {"agree": 14, "disagree": 0, "too_close_to_tell": 1}}, "DD-r²SCAN against HSE06": {"on_each_member's_sign": {"agree": 5, "disagree": 0, "too_close_to_tell": 1}, "on_each_pair's_order": {"agree": 14, "disagree": 0, "too_close_to_tell": 1}, "mean_difference": 0.25, "mean_absolute_difference_as_percent_of_the_mean_size": 2.4, "mean_absolute_difference_in_changes_between_members_as_percent_of_their_mean_size": 1.1}, "r²SCAN against HSE06": {"on_each_member's_sign": {"agree": 6, "disagree": 0}, "on_each_pair's_order": {"agree": 14, "disagree": 0, "too_close_to_tell": 1}, "mean_difference": 0.0667, "mean_absolute_difference_as_percent_of_the_mean_size": 1.9, "mean_absolute_difference_in_changes_between_members_as_percent_of_their_mean_size": 3.4}}}]}